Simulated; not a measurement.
{"title": "Ordered monolayers of R–NH₂ (R = phenyl) on bare β-Mo₂N(001)", "method": "Plane-wave PAW DFT in VASP 6.6.1, at 0 K with no vibrations. rev-vdW-DF2 relaxed the structures, and r²SCAN+rVV10, optB88-vdW and BEEF-vdW are single points on those. The three vdW-DFs use VASP's recommended PAW datasets at 500 eV, and r²SCAN+rVV10 harder ones at 600 eV. The single points have real-space projectors, a dipole correction and on a metal a finer mesh of k-points than the relaxations. Smearing is Gaussian, of 0.15 eV on a metal and otherwise 0.03, and energies are extrapolated to none. At each density, rigid molecules with extended chains were packed from random starts, the learned potential PET-MAD-S with D3 relaxed and varied the best of those, and DFT relaxed the lowest few. The free molecule is the lowest of up to four conformers, with its chain extended. Further searches started with a ring lying flat on the face, and at each density also with an upright molecule beside it. That one was free to leave the face.", "known_errors": "This kind of calculation missed our marks against measured monolayers, each of which was compared at its measured density, or else at the one with the lowest energy per molecule. For 33 layers the change of work function was off by 0.5 to 0.6 eV (69 to 87%, by the functional), mostly too negative, which is about as poor as guessing one value. Only 8 of those were measured from a clean face, and there rev-vdW-DF2 was off by 0.4 eV (56%). The tilts of 22 were off by 23° (109%), mostly too large. The thicknesses of 13 were off by 18%, and the densities of 18 by 19%, both mostly too small. The energies are unchecked. A second, harder search of 55 random layers found a packing over 0.1 eV lower for 3 of them, by up to 0.3 eV (16%). It moved their changes of work function, which depend strongly on the packing, by about 0.14 eV (12%) on average, and by up to 1.6 eV. Finer k-points moved 16 layers' energies by at most 0.02 eV (0.3% on average). The layer is a perfect crystal with at most three molecules in its cell, on a flat face. So small a cell can space the heads unevenly, which overstates a layer's crowding. A real layer has disordered chains, domains and pinholes, and may rebuild the face, as thiolates do on Cu, Ag and Au by binding adatoms. The search started from the stated form of the head, with acidic protons free to move, so another form may be lower. No barrier to forming the layer, or to its falling apart, was calculated. The energies leave out the entropy that a gas loses on binding, and any solvent, so they don't by themselves say which density forms. ", "face": {"name": "bare β-Mo₂N(001)", "made": "The slab was cut from the bulk crystal, with 4 atomic layers. The lowest 2 are held at the bulk's places. The best arrangements from annealing with the learned potential PET-MAD-S were at most 0.01 eV lower in DFT. It keeps the lattice constants of r²SCAN+rVV10, and was relaxed again in each layer's own cell.", "caveat": "In r²SCAN+rVV10 this slab is slightly lower with weak magnetic moments, which may be an artefact of the functional. The values here are with no spin.", "known_error": "The values are for the face as it was prepared, unless a doubt says otherwise. "}, "molecule": {"formula": "C₆H₇N", "smiles": "Nc1ccccc1", "R": "phenyl"}, "equation": "R–NH₂ → RNH₂*", "notation": "* marks what is on the face, and a negative energy is downhill from the clean face and the gas. A tilt is from the face's normal, and the thickness runs from the clean face's highest atom to each molecule's highest, both other than H, and is averaged over the cell's molecules. The change of work function is that of the vacuum level over the face, against that under the slab.", "layers": [{"molecules_per_nm²": 3.69, "area_per_molecule_Å²": 27.1, "molecules_in_the_cell": 2, "k_points": "5×7", "energy_of_the_equation_per_molecule_eV": {"BEEF-vdW": -0.72}, "energy_per_area_in_rev-vdW-DF2_eV_per_nm²": -6.0, "work_function_of_the_clean_slab_eV": {"rev-vdW-DF2": 4.14, "r²SCAN+rVV10": 3.8, "optB88-vdW": 4.15, "BEEF-vdW": 4.06}, "tilt_of_each_tail_degrees": [61, 48], "thickness_Å": 3.9, "each_molecule's_bonds_to_the_face_Å": ["N–Mo 2.19, C–Mo 2.28, C–Mo 2.28, C–Mo 2.29, C–Mo 2.35, C–Mo 2.36, C–Mo 2.70", "N–Mo 2.32"], "packings_relaxed_with_the_potential": 80, "DFT's_other_packings_above_it_eV_per_molecule": [0.03, 0.07, 0.24], "doubts": ["Some of these results are doubtful; see the notes after them."], "notes_on_the_results": {"doubts": ["A ring has leant over, and binds the metal through its own carbons, so its values are unlike an upright layer's, which in BEEF-vdW is often the lower."]}}], "structure_of_one_layer": {"molecules_per_nm²": 3.69, "cell_Å": [[-3.004, 9.011, 0.0], [-6.007, 0.0, 0.0], [0.0, 0.0, 30.0]], "atoms_Å": ["Mo -6.01 3.00 1.00 held", "N -1.50 1.50 1.11 held", "Mo 0.00 0.00 1.22 held", "Mo -4.51 1.50 2.97 held", "N -3.00 0.00 3.09 held", "Mo -7.51 7.51 3.20 held", "Mo -0.02 -0.03 5.25", "N -4.52 7.52 5.08", "Mo -3.03 6.01 5.25", "Mo -7.50 7.43 7.08", "N -5.98 6.01 7.11", "Mo -4.33 7.53 7.24", "Mo -3.00 0.00 1.00 held", "N -7.51 7.51 1.11 held", "Mo -6.01 6.01 1.22 held", "Mo -4.51 7.51 2.97 held", "N -3.00 6.01 3.09 held", "Mo -4.51 4.51 3.20 held", "Mo -6.01 6.02 5.04", "N -1.49 4.50 5.04", "Mo -6.03 2.97 5.30", "Mo -4.53 4.53 6.95", "N -3.03 2.98 7.34", "Mo -1.67 4.56 7.07", "Mo -3.00 6.01 1.00 held", "N -4.51 4.51 1.11 held", "Mo -3.00 3.00 1.22 held", "Mo -1.50 4.51 2.97 held", "N -6.01 3.00 3.09 held", "Mo -1.50 1.50 3.20 held", "Mo -2.96 3.00 5.19", "N -4.51 1.49 5.08", "Mo -2.97 0.03 5.31", "Mo -1.47 1.55 7.04", "N 0.07 0.08 7.39", "Mo -4.45 1.49 7.05", "N -10.47 4.89 9.10", "C -9.74 6.15 8.95", "C -10.23 7.38 9.59", "C -9.29 8.10 10.44", "C -7.95 7.91 10.32", "C -7.44 7.00 9.32", "C -8.31 5.98 8.75", "H -9.95 4.21 9.67", "H -11.39 5.03 9.52", "H -11.22 7.35 10.02", "H -9.70 8.71 11.25", "H -7.25 8.38 11.01", "H -6.44 6.65 9.47", "H -7.88 4.92 9.02", "N -7.10 1.83 9.32", "C -8.02 2.36 10.27", "C -7.69 3.48 11.05", "C -8.61 3.98 11.98", "C -9.85 3.36 12.14", "C -10.17 2.24 11.37", "C -9.27 1.76 10.41", "H -6.83 0.85 9.55", "H -6.23 2.38 9.29", "H -6.70 3.94 10.96", "H -8.35 4.87 12.57", "H -10.56 3.75 12.88", "H -11.13 1.74 11.50", "H -9.51 0.90 9.78"]}, "run_times": ["rev-vdW-DF2 relaxation of a molecule in VASP, with the learned potential PET-MAD-S choosing the steps (14 atoms): 173 s on 32 vCPUs (AMD EPYC).", "single points of a molecule in VASP, in rev-vdW-DF2, optB88-vdW, BEEF-vdW (14 atoms): 214 s on 32 vCPUs (AMD EPYC).", "single points of a molecule in VASP, in r²SCAN+rVV10 (14 atoms): 139 s on 32 vCPUs (AMD EPYC).", "search over packings with the learned potential PET-MAD-S and D3, 3 runs (64 atoms): 330 to 435 s each on 32 vCPUs (AMD EPYC, Intel Xeon).", "rev-vdW-DF2 relaxation in VASP, with the learned potential PET-MAD-S choosing the steps, 4 runs (64 atoms): 1,784 to 2,287 s each on 32 vCPUs (AMD EPYC, Intel Xeon).", "rev-vdW-DF2 relaxation in VASP, with the learned potential PET-MAD-S choosing the steps, 2 runs (36 atoms): 2,327 to 4,783 s each on 16 vCPUs (AMD EPYC).", "single points in VASP, in rev-vdW-DF2, optB88-vdW, BEEF-vdW (64 atoms): 2,605 s on 32 vCPUs (AMD EPYC).", "single points in VASP, in r²SCAN+rVV10, 2 runs (36 to 64 atoms): 3,695 to 4,685 s each on 32 vCPUs (AMD EPYC).", "single points in VASP, in rev-vdW-DF2, with spin (64 atoms): 1,135 s on 32 vCPUs (AMD EPYC).", "single points in VASP, in rev-vdW-DF2, optB88-vdW, BEEF-vdW (36 atoms): 2,195 s on 16 vCPUs (Intel Xeon)."]}